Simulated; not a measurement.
{"series": "Pairs of an interstitial H with a defect on a site of Ti in anatase TiO2, at the charge 0", "what_changes": "the partner", "about": "These values are gathered from the members' own records, and the series may have further members that aren't given here. A pair of members is compared in the methods that have both. The methods disagree on it if two put it in opposite orders, each by more than any stated margin, and it's otherwise too close to tell if one is within that margin. Signs are counted likewise. A percentage is null where the mean size is within the margin. Agreement between methods doesn't show that they're right.", "quantities": [{"quantity": "the relaxation volume, in Å³", "methods_and_checks": ["Plane-wave PAW DFT, from supercells' stresses, with each method on its own lattice. Against measurements, and as a share of their mean size, HSE06 missed the volumes of 12 dopants in Si, Ge, GaAs and diamond by 20% on average, the pressure shifts of 16 levels in Si, Ge, GaAs and InP by 19%, and the traceless dipoles of 6 defects in Si and diamond by 26%, with every clear sign right. Most of those levels' shifts are largely the band's own. No other host was checked, and so no oxide or nitride."], "members": [{"member": "Al on a site of Ti", "HSE06": -1.5, "DD-r²SCAN": -1.9, "r²SCAN": -2.0}, {"member": "Y on a site of Ti", "HSE06": 17.0, "DD-r²SCAN": 16.9, "r²SCAN": 17.0}], "agreement": {"margin": 0.7, "all methods": {"on_each_member's_sign": {"agree": 2, "disagree": 0}, "on_each_pair's_order": {"agree": 1, "disagree": 0}}, "DD-r²SCAN against HSE06": {"on_each_member's_sign": {"agree": 2, "disagree": 0}, "on_each_pair's_order": {"agree": 1, "disagree": 0}, "mean_difference": -0.25, "mean_absolute_difference_as_percent_of_the_mean_size": 2.7, "mean_absolute_difference_in_changes_between_members_as_percent_of_their_mean_size": 1.6}, "r²SCAN against HSE06": {"on_each_member's_sign": {"agree": 2, "disagree": 0}, "on_each_pair's_order": {"agree": 1, "disagree": 0}, "mean_difference": -0.25, "mean_absolute_difference_as_percent_of_the_mean_size": 2.7, "mean_absolute_difference_in_changes_between_members_as_percent_of_their_mean_size": 2.7}}}]}